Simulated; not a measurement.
{"property": "segregation of a dopant, solute or vacancy to a planar fault", "host": "AlN", "host_structure": "wurtzite", "fault": "I2 stacking fault on (0 0 0 1)", "guest": "As on a site of N, neutral", "series": ["Guests on sites of N at the I2 stacking fault on (0 0 0 1) in wurtzite AlN"], "definition": "A segregation energy is that of the cell with the guest at a site, less that with it at the reference, 12.2 Å from the fault's middle. A negative one means that the fault binds the guest. The record is for this charge alone, which needn't be the stable one.", "method": "r²SCAN, with plane waves and PAW, in a fixed periodic cell of 240 sites, in which the faults lie 25 Å apart and the guest 10.8 Å from its images. The learned potential PET-MAD, which knows no charge, relaxed 24 starts, with the guest or its neighbours pushed off each site. r²SCAN relaxed every atom, from each ideal site, shaken and without symmetry. The plane waves faded out smoothly about a cutoff of 510 eV, with Gaussian smearing of 0.01 eV, and energies are taken to zero width. The k-mesh was 2×2×1, shifted off Γ. The DFT code's search for lower electronic states ran on each final structure, and included magnetic ones. HSE06 and PBEsol repeated the main sites as single points on r²SCAN's structures, at 480 and 480 eV. The structures were scaled by 1.002 for PBEsol, which brings the pure host to that functional's own volume. There is no spin–orbit coupling, and no vibration or temperature. Neighbours are listed out to 2.30 Å, or to 1.22 times the nearest one's distance if that is more.", "known_errors": "No segregation energy has been checked against a measurement. Wider or longer cells moved ten guests' energies by 0.003 eV (3%) on average, and at most by 0.019. A search with about three times the starts, and harder shakes, changed one of 32 cases drawn at random by over 0.01 eV: an interstitial H, by 0.08. None of those guests had a lone pair.", "segregation_energy_on_the_site_nearest_the_fault's_middle_eV": {"r2SCAN": -0.315, "HSE06": -0.332, "PBEsol": -0.294}, "agreement": "The methods agree on the sign. They span 0.038, or 12% of their mean size.", "sites": [{"height_ang": -0.31, "segregation_energy_eV": {"r2SCAN": -0.315, "HSE06": -0.332, "PBEsol": -0.294}, "r2SCAN": {"without_the_guest": {"stacking": "cubic", "neighbours_ang": "3 Al at 1.894, 1 Al at 1.909", "bader_charge_e": -2.49}, "neighbours_ang": "3 Al at 2.230, 1 Al at 2.265", "move_off_the_site_ang": 0.05, "bader_charge_e": -2.29, "gap_on_a_mesh_that_misses_the_band_edges_eV": 3.55}}, {"height_ang": 2.21, "segregation_energy_eV": {"r2SCAN": -0.169, "HSE06": -0.178, "PBEsol": -0.156}, "r2SCAN": {"without_the_guest": {"stacking": "cubic", "neighbours_ang": "3 Al at 1.894, 1 Al at 1.908", "bader_charge_e": -2.5}, "neighbours_ang": "3 Al at 2.230, 1 Al at 2.242", "move_off_the_site_ang": 0.02, "bader_charge_e": -2.31, "gap_on_a_mesh_that_misses_the_band_edges_eV": 3.86}}, {"height_ang": -2.81, "segregation_energy_eV": {"r2SCAN": -0.083}, "r2SCAN": {"without_the_guest": {"stacking": "hexagonal", "neighbours_ang": "3 Al at 1.890, 1 Al at 1.896", "bader_charge_e": -2.5}, "neighbours_ang": "3 Al at 2.226, 1 Al at 2.266", "move_off_the_site_ang": 0.03, "bader_charge_e": -2.3, "gap_on_a_mesh_that_misses_the_band_edges_eV": 3.55}}, {"height_ang": 4.71, "segregation_energy_eV": {"r2SCAN": 0.062}, "r2SCAN": {"without_the_guest": {"stacking": "hexagonal", "neighbours_ang": "3 Al at 1.890, 1 Al at 1.896", "bader_charge_e": -2.5}, "neighbours_ang": "3 Al at 2.227, 1 Al at 2.244", "move_off_the_site_ang": 0.01, "bader_charge_e": -2.32, "gap_on_a_mesh_that_misses_the_band_edges_eV": 4.06}}, {"height_ang": -10.29, "segregation_energy_eV": {"r2SCAN": 0.0}, "r2SCAN": {"without_the_guest": {"stacking": "hexagonal", "neighbours_ang": "3 Al at 1.890, 1 Al at 1.896", "bader_charge_e": -2.5}, "neighbours_ang": "3 Al at 2.228, 1 Al at 2.263", "move_off_the_site_ang": 0.04, "bader_charge_e": -2.31, "gap_on_a_mesh_that_misses_the_band_edges_eV": 3.84}}, {"height_ang": 12.18, "role": "the reference", "stands_at_eV": 0.0, "r2SCAN": {"without_the_guest": {"stacking": "hexagonal", "neighbours_ang": "3 Al at 1.890, 1 Al at 1.896", "bader_charge_e": -2.5}, "neighbours_ang": "3 Al at 2.228, 1 Al at 2.263", "move_off_the_site_ang": 0.04, "bader_charge_e": -2.31, "gap_on_a_mesh_that_misses_the_band_edges_eV": 3.91}}], "change_in_the_fault's_energy_for_each_percent_of_those_sites_mJ_per_m2": {"about": "It's an estimate for dilute guests spread at random, with no segregation. One part sums the energies on the 4 atomic planes of N nearest the fault, and is uncertain by about 0.4, from the reference alone. The other is from the fault's own stress, as each per cent changes the lattice by +0.284%, taken as alike along all axes.", "r2SCAN": -1.4, "its_parts": {"from_the_sites": -9.7, "from_the_lattice": 8.3}}, "relaxation_volume_at_the_reference_from_the_cell's_pressure_r2SCAN_ang3": 17.8, "clean_fault_r2SCAN": {"energy_mJ_per_m2": 210, "expansion_along_the_normal_ang": 0.069, "volume_for_each_site_ang3": 10.44}, "perfect_crystal_r2SCAN": {"space_group": "P6_3mc (186)", "unstrained_cell_to_which_the_indices_refer": {"a_ang": 3.107, "b_ang": 3.107, "c_ang": 4.979, "alpha": 90.0, "beta": 90.0, "gamma": 120.0}, "bulk_modulus_at_fixed_shape_and_sites_GPa": 211, "unstrained_gap_eV": 4.91}, "structures_r2SCAN": {"about": "The atoms are those nearest the guest, in Å from it, with z along the fault's normal.", "cell_ang": [[9.321, -5.382, 0.0], [0.0, 10.763, 0.0], [-1.554, -0.897, 24.964]], "at_a_height_of_-0.31_ang": ["As 0.000 0.000 0.000", "Al 1.812 1.046 0.771", "Al 0.000 -2.092 0.771", "Al -1.812 1.046 0.771", "Al 0.000 0.000 -2.265", "N -1.610 -0.930 -2.552", "N 1.610 -0.930 -2.552", "N 0.000 1.860 -2.552", "N 1.609 2.769 0.057", "N 3.203 0.009 0.057", "N -1.593 -2.778 0.057", "N 1.593 -2.778 0.057", "N -3.203 0.009 0.057", "N -1.609 2.769 0.057", "N 1.610 0.929 2.655", "N 0.000 -1.859 2.655", "N -1.610 0.929 2.655"], "at_the_reference": ["As 0.000 0.000 0.000", "Al -1.813 1.047 0.762", "Al 0.000 -2.094 0.762", "Al 1.813 1.047 0.762", "Al 0.000 0.000 -2.263", "Al 0.000 0.000 3.085", "N 1.608 0.928 -2.562", "N 0.000 -1.857 -2.562", "N -1.608 0.928 -2.562", "N 1.616 2.761 0.048", "N 3.199 0.019 0.048", "N -1.584 -2.780 0.048", "N 1.584 -2.780 0.048", "N -3.199 0.019 0.048", "N -1.616 2.761 0.048", "N -1.612 0.931 2.625", "N 0.000 -1.862 2.625", "N 1.612 0.931 2.625"]}, "run_times": ["r²SCAN relaxation of the perfect crystal, in the DFT code (4 atoms): 10 s on 8 vCPUs (AMD EPYC).", "r²SCAN relaxation of a fault, with single points of it and of the perfect crystal, in the DFT code (20 atoms): 39 s on 16 vCPUs (AMD EPYC).", "a search of a guest's sites and forms on the learned potential PET-MAD (240 atoms): 272 s on 16 vCPUs (AMD EPYC).", "r²SCAN runs of the wide cell without a guest, in the DFT code, 2 runs (240 atoms): 15 to 79 s each on 16 vCPUs (AMD EPYC).", "r²SCAN relaxation and single point of a guest at one site, in the DFT code, 6 runs (240 atoms): 191 to 672 s each on 16 vCPUs (AMD EPYC, Intel Xeon).", "HSE06 single points on r²SCAN's structures, in the DFT code (240 atoms): 2,413 s on 32 vCPUs (AMD EPYC 9755).", "PBEsol search for the perfect crystal's volume, in the DFT code (4 atoms): 4 s on 8 vCPUs (AMD EPYC).", "PBEsol single points on r²SCAN's structures, in the DFT code, 3 runs (240 atoms): 97 to 248 s each on 16 vCPUs (AMD EPYC, Intel Xeon)."]}